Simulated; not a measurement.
{"material": "I4₁/amd Sn(110) on P4/nmm LaOBr(001)", "family": "metals on semiconductors and insulators", "design": {"substrate": "LaOBr", "film": "Sn", "fit": 1}, "method": "One abrupt interface between two stoichiometric slabs in vacuum, at 0 K, with the film strained to the substrate. Indices are on the axes of each space group's standard setting. Each crystal was relaxed beforehand in r²SCAN+rVV10 in VASP. The learned potential PET-MAD ranked its faces and endings, and with D3 chose the arrangement, and but for magnetic metals and some other magnets set the film's thinning and inner displacements and each slab's far face, which DFT holds as they are. r²SCAN+rVV10 in our DFT code (PAW, 480 eV, dipole correction) relaxed up to 6 Å on each side of the interface, and the same atoms of each slab alone, for up to three pairs of endings. The values are those of the pair with the highest work of separation less the cost of its two cuts, which is the potential's less what the bare slabs gain in DFT. Band edges are those of the unstrained bulk crystals in HSE06, plus any spin–orbit shift from r²SCAN in VASP, lined up by the atoms' potentials in each slab's middle, and followed to the interface along any field there.", "check_against_measurements": {"summary": "The barriers were compared with published measurements on 249 pairs, whatever face was measured and with a pair's two barriers related by its measured gap, and were 0.45 eV off for electrons and 0.53 for holes (root mean square), with the largest misses on wide gaps. Their differences between two substrates under one metal beat predicting none, though for electrons only narrowly without the gaps of over 5 eV, but those between two metals on one substrate didn't: they were 0.44 eV off against 0.38, though 70% of those measured at 0.2 eV or more had the right sign. The works were compared with those of 62 pairs, mostly from liquid drops on ceramics or glass and then raised by 28% (the median by which the solid metals' calculated surface energies exceed their liquids' measured surface tensions), and were 0.76 J/m² too high on average, most of all on nitrides, SiC and diamond, and their differences were worse than predicting none (1.04 against 0.54 J/m²). The dipole is unchecked. Where two metals' barriers were calculated to differ by 0.65 eV or more, the measured difference was typically a third of that, so a ranking of metals is the calculation's, and may not hold in real contacts. The 25 electron barriers that were calculated at 0.6 eV or less, with 1.5 eV or more for holes, were 0.5 eV too low on average. About a fifth of the library was added after this comparison: most of its magnets, ordered alloys and semimetals, every crystal of over 24 atoms, and those with Pr, Nd or a noble gas. Eleven electron barriers with those metals, seven of them Cr's, were then 0.77 eV off, or 0.43 without Cr on BN, which was 2.2 eV too low. Three more were stopped unfinished.", "properties": {"electron barrier": {"bar": "missed, with an error in a change of substrate of 0.63 eV, against a bar of 0.40 and 1.31 for predicting no change", "least_change_taken_as_resolved": "0.65 eV"}, "hole barrier": {"bar": "missed, with an error in a change of substrate of 0.80 eV, against a bar of 0.40 and 1.71 for predicting no change", "least_change_taken_as_resolved": "0.8 eV"}}, "failed": {"a barrier's change between two metals on one substrate": "an error of 0.44 eV, against a bar of 0.40 and 0.38 for predicting no change", "work of separation": "an error in a change of 1.04 J/m², against a bar of 0.45 and 0.54 for predicting no change"}}, "known_limit": "Against measurements of liquid metals on crystals with a gap, this method's works of separation did worse than predicting no change. They are those of ideal, clean faces, and can be many times the measured ones, above all on diamond, SiC and nitrides.", "warnings": ["Nothing tests how far the two crystals would react in time, or whether this interface could be grown. Other faces, endings or oxygen contents can give very different values."], "caution": "Some of these results are doubtful; see the notes after them.", "substrate": {"formula": "LaOBr", "space_group": "P4/nmm", "lattice_lengths_A": [4.143, 4.143, 7.401], "face": "(001)", "cells_in_the_ending": 1, "outer_planes_before_relaxing": "Br, La at 1.5 Å, O₂ at 2.7 Å", "on_the_relaxed_bare_face": "each element's outermost atom lies at a depth of 0.0 Å for Br, 1.6 Å for La and 2.8 Å for O", "hse06_gap_eV": 5.02, "r2scan_rvv10_gap_without_spin_orbit_coupling_eV": 4.18, "spin_orbit_coupling_included": true, "bare_ionisation_energy_eV": 7.66, "bare_electron_affinity_eV": 2.64}, "film": {"formula": "Sn", "space_group": "I4_1/amd", "lattice_lengths_A": [5.836, 5.836, 3.185], "face": "(110)", "cells_in_the_ending": 1, "outer_planes_before_relaxing": "Sn, Sn at 2.1 Å", "note": "The lattice lengths are the unstrained crystal's, and the bare levels the strained film's.", "bare_work_function_eV": 4.51}, "fit": "5 cells of Sn(110) on 4 of LaOBr(001), with [1-10] along [100], in 68.7 Å² and 102 atoms; the film is strained by +4.1% and +0.4% in the plane and −1.2% along its normal", "values": {"electron_barrier_eV": 2.01, "hole_barrier_eV": 3.01, "work_of_separation_J_per_m2": 0.33, "shortest_distance_across_A": 3.69, "interface_dipole_eV": -0.14}, "standard_errors": {}, "definitions": {"electron_barrier_eV": "The substrate's conduction edge less the Fermi level.", "hole_barrier_eV": "The Fermi level less the substrate's valence edge.", "work_of_separation_J_per_m2": "The energy to part the interface into two relaxed slabs, with the film still strained.", "shortest_distance_across_A": "The shortest distance between an atom of the substrate and one of the film.", "interface_dipole_eV": "How far joining raises the film's levels against the substrate's, from where a common vacuum level puts them."}, "search": ["the learned potential PET-MAD, with D3's dispersion, relaxed 32 placings, and has a work of separation of 0.30 J/m² for this one", "LaOBr ends, before relaxing and in one cell of its face, in Br, La at 1.5 Å, O₂ at 2.7 Å", "Sn ends, before relaxing and in one cell of its face, in Sn, Sn at 2.1 Å"], "other_endings": [], "bonding": "shortest distance across 3.69 Å (Sn–Br, the film's atom first); contacts within 1.17 times their covalent radii and 0.7 Å of both atoms' shortest: Sn–La 1.5 per nm² at 4.02 Å", "structure": {"cell_A": [[-8.287, 0.0, 0.0], [-4.143, -8.287, 0.0], [0.0, 0.0, 48.0]], "symbols": "Br La O O La Br Br La O O La Br Br La O O La Br Br La O O La Br Br La O O La Br Br La O O La Br Br La O O La Br Br La O O La Br Br La O O La Br Br La O O La Br Br La O O La Br Br La O O La Br Sn Sn Sn Sn Sn Sn Sn Sn Sn Sn Sn Sn Sn Sn Sn Sn Sn Sn Sn Sn Sn Sn Sn Sn Sn Sn Sn Sn Sn Sn", "substrate_atoms": 72, "positions_from_the_learned_potential_A": [[-6.22, -4.14, 7.45], [-8.28, -2.07, 9.04], [-8.28, -4.14, 10.23], [-6.21, -2.07, 10.23], [-6.21, -4.14, 11.43], [-8.29, -2.07, 12.92], [-6.21, -4.14, 14.95], [-8.29, -2.07, 16.44], [-8.29, -4.14, 17.64], [-6.21, -2.07, 17.64], [-6.21, -4.14, 18.83], [-8.29, -2.07, 20.33], [-6.21, -4.14, 22.35], [-8.29, -2.07, 23.82], [-8.28, -4.14, 25.04], [-6.21, -2.07, 25.02], [-6.21, -4.14, 26.21], [-8.24, -2.07, 27.79], [-2.07, -4.14, 7.45], [-4.14, -2.07, 9.04], [-4.14, -4.14, 10.23], [-2.07, -2.07, 10.23], [-2.07, -4.14, 11.43], [-4.14, -2.07, 12.92], [-2.07, -4.14, 14.95], [-4.14, -2.07, 16.44], [-4.14, -4.14, 17.64], [-2.07, -2.07, 17.64], [-2.07, -4.14, 18.83], [-4.14, -2.07, 20.33], [-2.07, -4.14, 22.35], [-4.14, -2.07, 23.82], [-4.14, -4.14, 25.04], [-2.07, -2.07, 25.05], [-10.35, -4.14, 26.23], [-4.18, -2.08, 27.8], [-6.22, -8.28, 7.45], [-8.28, -6.21, 9.04], [-8.28, -8.28, 10.23], [-6.21, -6.21, 10.23], [-6.21, -8.28, 11.43], [-8.29, -6.21, 12.92], [-2.07, 0.0, 14.95], [-8.29, -6.21, 16.44], [-4.14, 0.0, 17.64], [-6.21, -6.21, 17.64], [-2.07, 0.0, 18.83], [-8.29, -6.21, 20.33], [-2.07, 0.0, 22.35], [-8.29, -6.22, 23.82], [-4.14, -0.0, 25.04], [-6.21, -6.22, 25.04], [-2.07, -0.0, 26.23], [-8.3, -6.22, 27.77], [-10.36, -8.28, 7.45], [-4.14, -6.21, 9.04], [-12.42, -8.28, 10.23], [-10.35, -6.21, 10.23], [-10.36, -8.28, 11.43], [-4.14, -6.21, 12.92], [-6.21, 0.0, 14.95], [-4.14, -6.21, 16.44], [0.0, 0.0, 17.64], [-10.36, -6.21, 17.64], [-6.21, 0.0, 18.83], [-4.14, -6.21, 20.33], [-6.21, 0.0, 22.35], [-4.14, -6.21, 23.82], [-8.28, -0.0, 25.04], [-10.35, -6.21, 25.03], [-6.21, -0.0, 26.21], [-4.13, -6.21, 27.78], [-4.68, -7.07, 40.55], [-6.74, -7.92, 38.6], [-0.53, -0.44, 36.52], [-6.54, -6.78, 34.53], [-4.47, -7.07, 32.4], [-2.13, -0.21, 30.45], [-8.82, -5.41, 40.55], [-10.89, -6.26, 38.6], [-8.82, -7.07, 36.52], [-10.67, -5.14, 34.54], [-8.57, -5.39, 32.42], [-10.41, -7.06, 30.61], [-4.68, -3.76, 40.55], [-6.74, -4.6, 38.6], [-4.67, -5.41, 36.52], [-6.56, -3.42, 34.44], [-4.31, -3.82, 32.43], [-6.28, -5.25, 30.56], [-8.82, -2.1, 40.55], [-2.6, -2.95, 38.6], [-8.82, -3.76, 36.52], [-2.4, -1.82, 34.54], [-8.75, -2.09, 32.29], [-2.13, -3.81, 30.46], [-4.68, -0.44, 40.55], [-6.74, -1.29, 38.6], [-4.67, -2.1, 36.52], [-6.53, -0.16, 34.47], [-4.28, -0.39, 32.44], [-6.24, -2.03, 30.72]], "relaxed_positions_A": [[-6.22, -4.14, 7.45], [-8.28, -2.07, 9.04], [-8.28, -4.14, 10.23], [-6.21, -2.07, 10.23], [-6.21, -4.14, 11.43], [-8.29, -2.07, 12.92], [-6.21, -4.14, 14.95], [-8.29, -2.07, 16.44], [-8.29, -4.14, 17.64], [-6.21, -2.07, 17.64], [-6.21, -4.14, 18.83], [-8.29, -2.07, 20.33], [-6.21, -4.14, 22.35], [-8.29, -2.07, 23.84], [-8.29, -4.14, 25.03], [-6.21, -2.07, 25.02], [-6.21, -4.14, 26.22], [-8.2, -2.05, 27.8], [-2.07, -4.14, 7.45], [-4.14, -2.07, 9.04], [-4.14, -4.14, 10.23], [-2.07, -2.07, 10.23], [-2.07, -4.14, 11.43], [-4.14, -2.07, 12.92], [-2.07, -4.14, 14.95], [-4.14, -2.07, 16.44], [-4.14, -4.14, 17.64], [-2.07, -2.07, 17.64], [-2.07, -4.14, 18.83], [-4.14, -2.07, 20.33], [-2.07, -4.14, 22.35], [-4.14, -2.07, 23.83], [-4.14, -4.14, 25.04], [-2.07, -2.07, 25.05], [-10.36, -4.14, 26.23], [-4.2, -2.09, 27.83], [-6.22, -8.28, 7.45], [-8.28, -6.21, 9.04], [-8.28, -8.28, 10.23], [-6.21, -6.21, 10.23], [-6.21, -8.28, 11.43], [-8.29, -6.21, 12.92], [-2.07, 0.0, 14.95], [-8.29, -6.21, 16.44], [-4.14, 0.0, 17.64], [-6.21, -6.21, 17.64], [-2.07, 0.0, 18.83], [-8.29, -6.21, 20.33], [-2.07, 0.0, 22.35], [-8.28, -6.22, 23.85], [-4.14, -0.01, 25.03], [-6.21, -6.22, 25.03], [-2.07, -0.01, 26.24], [-8.3, -6.22, 27.7], [-10.36, -8.28, 7.45], [-4.14, -6.21, 9.04], [-12.42, -8.28, 10.23], [-10.35, -6.21, 10.23], [-10.36, -8.28, 11.43], [-4.14, -6.21, 12.92], [-6.21, 0.0, 14.95], [-4.14, -6.21, 16.44], [0.0, 0.0, 17.64], [-10.36, -6.21, 17.64], [-6.21, 0.0, 18.83], [-4.14, -6.21, 20.33], [-6.21, 0.0, 22.35], [-4.14, -6.21, 23.84], [-8.29, -0.01, 25.03], [-10.36, -6.21, 25.03], [-6.21, -0.01, 26.21], [-4.15, -6.22, 27.74], [-4.61, -7.26, 40.73], [-6.67, -8.11, 38.77], [-0.46, -0.63, 36.69], [-6.53, -6.74, 34.73], [-4.56, -7.17, 32.5], [-2.21, 0.05, 30.3], [-8.75, -5.6, 40.73], [-10.82, -6.45, 38.77], [-8.75, -7.26, 36.69], [-10.74, -4.94, 34.74], [-8.66, -5.35, 32.61], [-10.41, -7.11, 30.73], [-4.61, -3.94, 40.73], [-6.67, -4.79, 38.77], [-4.6, -5.6, 36.69], [-6.55, -3.31, 34.76], [-4.07, -4.19, 32.33], [-6.38, -5.2, 30.68], [-8.75, -2.29, 40.73], [-2.53, -3.13, 38.77], [-8.75, -3.94, 36.69], [-2.45, -1.75, 34.69], [-9.28, -2.05, 32.08], [-1.99, -4.13, 30.26], [-4.61, -0.63, 40.73], [-6.67, -1.48, 38.77], [-4.6, -2.29, 36.69], [-6.62, -0.08, 34.64], [-4.17, -0.15, 32.54], [-6.31, -2.19, 31.99]], "largest_force_eV_per_A": 0.055}, "notes_on_the_results": {"warnings": ["The joined cell has rearranged, moving an atom of Sn in Sn by 1.6 Å, and another search could end elsewhere.", "In the joined cell, through much of the slab of Sn, some distances between neighbours have changed by about 0.4 Å beyond any strain, so it may no longer have the structure that is named."]}, "run_times": ["structure search with the learned potential PET-MAD and D3 (102 atoms): 85 s on 16 vCPUs (AMD EPYC).", "r²SCAN+rVV10 potentials and edges of a bulk crystal in our DFT code (6 atoms): 14 s on 16 vCPUs (Intel Xeon).", "HSE06 band edges of a bulk crystal in our DFT code (6 atoms): 6 s on 16 vCPUs (AMD EPYC).", "r²SCAN+rVV10 relaxation of a slab in our DFT code, 3 runs (30 to 102 atoms): 51 to 678 s each on 16 vCPUs (Intel Xeon).", "r²SCAN+rVV10 single point of a slab in our DFT code, 3 runs (30 to 102 atoms): 23 to 331 s each on 16 vCPUs (Intel Xeon)."]}